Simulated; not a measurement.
{"formula": "Ca2NiPd3", "space_group": "R-3m", "property": "Bader charges", "method": {"name": "r²SCAN, with Bader's analysis of the density", "program": "our DFT code", "known_error": "In our tests on over 100 crystals, our DFT code's and VASP's mean charges of an element differed by 0.01 e in the median, and by about 0.3 e at most, in perchlorates, where our DFT code's match a calculation with all the electrons."}, "notes": ["A Bader charge is not an oxidation state: in a salt it's usually smaller, and in an alloy it also counts how the atoms share the space.", "Our own script averages the atoms' charges, and gives any maximum of the density on a bond between two like atoms of a non-metal or metalloid to those atoms.", "Electrons between the atoms, as in an electride, count as an atom's unless the density has a maximum there."], "caution": "The crystal's structure or ground state is in some doubt; see the notes after the results.", "values": {"mean_charges_e": {"Ca": 1.35, "Ni": -0.29, "Pd": -0.8}, "mean_basin_volumes_Å3": {"Ca": 13.2, "Ni": 16.1, "Pd": 21.5}}, "structure": {"cell": {"a": 5.444, "c": 12.503}, "sites": [["Ca", "6c", 0, 0, 0.3727], ["Ni", "3a", 0, 0, 0], ["Pd", "9d", 0.5, 0, 0.5]], "relaxed_in": "r²SCAN", "starting_structure": "a guess, made by putting other elements into another crystal's structure, and relaxing or resizing it with learned potentials"}, "ground_state": {"method": "r²SCAN", "program": "our DFT code", "energy_above_hull_meV_per_atom": 5, "magnetic_order": "ferromagnetic", "kind_of_order_is_decided_in_this_method": false}, "notes_on_the_results": {"notes": ["The remaining notes are on the crystal's structure and ground state.", "The magnetic order is undecided, since the lowest states are too close to rank with confidence. DFT often gives a metal weak moments that the real one lacks, so this one's may not be real."]}, "run_times": {"this_property": ["Our DFT code, r²SCAN single point with Bader charges (12 atoms, 512 k-points, spin-polarised): 1.9 min on 16 vCPUs (AMD EPYC)."]}}